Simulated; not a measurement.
{"property": "nucleation of a metal on a surface: a small cluster, flat against heaped", "metal": "Cu", "atoms": 5, "substrate": "bare Ge(100), with buckled dimers (p(2×2))", "series": ["Cu clusters on bare Ge(100), with buckled dimers (p(2×2)), by the number of atoms", "Clusters of 5 atoms on bare Ge(100), with buckled dimers (p(2×2)), by the metal", "Clusters of 5 Cu atoms, by the substrate"], "slab": "The slab was cut from the bulk crystal, with 7 atomic layers and an H-capped back. The lowest 2 layers and their H are held. Its cell has 72 atoms. The p(2×2) buckling stands in for the real face's closely related c(4×2).", "method": "Plane-wave PAW DFT, with a dipole correction, a 2×2 k-mesh shifted off Γ and 0.03 eV of Gaussian smearing, from which the energies are extrapolated to none. r²SCAN+rVV10 (cutoff 510 eV) chose the structures. PBEsol (510 eV) and rev-vdW-DF2 (510 eV) relaxed those again wherever they give a value, with no wider search. All are on r²SCAN+rVV10's lattice. In the DFT code each final energy had a search for lower electronic states with collinear spins, which doesn't try every magnetic order. There is no spin–orbit, zero-point or thermal term, and no vibrations were calculated. The free atom is in each method's lowest state, which needn't be the real atom's.", "search": "The learned potentials PET-MAD-S v1.6.0 and PET-OMat-S v1.0.0 (with D3) and a third one relaxed 630 random, grown and altered starts, some of them as deep as the lone adatom, and any that split or came within 4.3 Å of its periodic image was dropped. r²SCAN+rVV10 at 450 eV on a 1×1 k-mesh shifted off Γ began to relax 53 of their low structures, and went on with 12, of which 4 had the full settings. A potential also chose some of the relaxations' steps, but every structure here ends on DFT's own forces (at most 0.06 eV/Å, or 0.08 in the other relaxed methods). The lone adatom was relaxed from a structure that another search had found. In rev-vdW-DF2 the lone adatom is a lower one, at another site or spin than the one that is printed, from a separate search for its diffusion in the same cell. The clusters had no such search, so that is left out of the agreement on the binding's sign.", "definitions": "A cluster is heaped if an atom sits on top of others, or stands over 1.2 Å above one and clearly further from the slab, so an upright one counts. Any other is called flat, and can be tilted, puckered or even three-dimensional. Either may be a saddle. One under which a bond of the slab has parted counts apart, as reacted. Reactions, alloying and defects weren't searched for. But for their difference, the energies are of the lower of flat and heaped, and a positive binding is a gain.", "known_errors": "This method missed our own marks against measurements. In r²SCAN+rVV10, dimers' binding on metals had a median error of 47% (0.09 eV; always guessing the measured median gives 34%), too strong in 6 of 14, with the right sign in 10 of 11 changes over 0.1 eV. Lone atoms' binding, nearly all on metals, had a median error of 26% (0.53 eV; always guessing the measured median gives 15%), too strong in 21 of 26, with the right sign in 48 of 62 changes over 0.1 eV. Whether the flat cluster of six is the lower gave the observed wetting in 50 of 59 pairs, and wrongly said 'wets' in 9 and 'does not wet' in 0, while guessing that metals alone are wetted gets 50. No nitride, silica or passivated face was among these. A search of twice the effort from another seed, on 25 random pairs of this sort, ended over 0.1 eV lower for 8 of 129 structures and as much higher for 1 (by at most 1.2 eV, or 11% of that one's binding against free atoms). It found 6 forms that the first hadn't, and missed 3. With a denser mesh (and a metal one layer thicker) or a wider sheet, the binding per atom of 12 clusters of four against free atoms moved by at most 0.09 eV (2%). Heaped less flat moved by at most 0.11 eV (10% of its mean size), but for one case whose new search missed the lowest heap, by 2.0 eV.", "doubts": ["Some of these results are doubtful; see the notes after them."], "note": "Its heaped form reaches 2.5 Å deeper than the flat one, into the surface or a hollow of it, and so isn't a mound on top.", "energies_eV": {"heaped less flat, for the whole cluster (positive if flat is lower)": {"r²SCAN+rVV10": -0.23, "PBEsol": -0.45, "rev-vdW-DF2": -0.32}, "binding per atom, against lone adatoms": {"r²SCAN+rVV10": -0.05, "PBEsol": -0.22, "rev-vdW-DF2": -0.09}, "binding of the last atom, against a lone adatom": {"r²SCAN+rVV10": 0.02, "PBEsol": -0.08, "rev-vdW-DF2": 0.1}, "energy per atom over the bulk metal": {"r²SCAN+rVV10": 0.74, "PBEsol": 0.7, "rev-vdW-DF2": 0.61}, "binding per atom, against free atoms": {"r²SCAN+rVV10": 3.4, "PBEsol": 3.38, "rev-vdW-DF2": 2.99}, "binding against two clusters, of 3 and 2 atoms": {"r²SCAN+rVV10": 0.14, "PBEsol": -0.43, "rev-vdW-DF2": -0.03}}, "agreement_on_the_sign": {"heaped less flat, for the whole cluster (positive if flat is lower)": "all 3 methods agree", "binding per atom, against lone adatoms": "all 2 methods agree"}, "reacted_over_the_lowest_intact_in_r²SCAN+rVV10_eV": -0.82, "structures_in_r²SCAN+rVV10": {"surface_cell_ang": [[11.31, 0.0], [0.0, 11.31]], "flat": {"shape": "planar", "raised_atoms": 0, "distances_between_neighbours_ang": [2.39, 2.41, 2.43, 2.43, 2.51, 2.56], "each_atom's_nearest_in_the_slab_ang": ["Ge 2.41, Ge 2.47, Ge 2.54", "Ge 2.56, Ge 2.58", "Ge 2.35, Ge 2.36, Ge 2.46", "Ge 2.54, Ge 2.55", "Ge 2.45, Ge 2.45, Ge 2.48"], "heights_over_the_clean_slab's_highest_atom_but_H_ang": [0.52, 0.49, 0.64, 0.42, 0.5], "largest_move_of_a_slab_atom_but_H_ang": 1.01, "bader_charge_e": 0.43, "atoms'_Hirshfeld_moments_muB": [0.0, 0.0, 0.0, 0.0, 0.0], "moment_of_the_cell_muB": 1.0, "highest_filled_and_lowest_empty_level_on_the_mesh_from_the_vacuum_eV": [-4.89, -4.41], "binding_within_the_cluster_lifted_off_and_frozen_eV": 7.93, "binding_of_that_frozen_cluster_to_the_slab_eV": 8.84, "distance_to_its_periodic_image_ang": 6.4, "atoms_from_its_middle_ang": ["Cu -0.59 1.69 0.00", "Cu -1.16 -0.67 -0.02", "Cu -1.17 -3.22 0.12", "Cu 1.73 2.27 -0.09", "Cu 1.20 -0.07 -0.01"], "nearest_slab_atoms_ang": ["Ge 0.63 -2.24 -1.02", "Ge -1.90 -5.38 -0.50", "Ge -2.74 1.12 -0.94", "Ge 3.47 0.52 -0.70", "Ge -1.13 -3.62 -2.30", "Ge -0.05 3.98 -0.74", "Ge 1.87 -0.46 -2.37", "Ge -1.12 2.38 -2.38"]}, "heaped": {"shape": "three-dimensional", "raised_atoms": 1, "distances_between_neighbours_ang": [2.39, 2.39, 2.4, 2.41, 2.55, 2.61], "each_atom's_nearest_in_the_slab_ang": ["Ge 2.50, Ge 2.55", "Ge 2.42, Ge 2.45, Ge 2.55", "Ge 2.42, Ge 2.43, Ge 2.53", "Ge 2.45, Ge 2.46, Ge 2.47, Ge 2.48, Ge 2.60, Ge 2.60", "Ge 2.51, Ge 2.52"], "heights_over_the_clean_slab's_highest_atom_but_H_ang": [0.4, 0.54, 0.56, -2.07, 0.35], "largest_move_of_a_slab_atom_but_H_ang": 1.06, "bader_charge_e": 0.45, "atoms'_Hirshfeld_moments_muB": [0.0, 0.0, 0.0, 0.0, 0.0], "moment_of_the_cell_muB": 1.0, "highest_filled_and_lowest_empty_level_on_the_mesh_from_the_vacuum_eV": [-4.85, -4.42], "binding_within_the_cluster_lifted_off_and_frozen_eV": 7.84, "binding_of_that_frozen_cluster_to_the_slab_eV": 9.16, "distance_to_its_periodic_image_ang": 8.3, "atoms_from_its_middle_ang": ["Cu -1.55 -1.90 0.44", "Cu 0.77 -1.32 0.58", "Cu -1.07 0.44 0.60", "Cu 0.60 1.75 -2.03", "Cu 1.24 1.03 0.40"], "nearest_slab_atoms_ang": ["Ge -3.29 -0.14 -0.15", "Ge 2.91 -0.69 -0.37", "Ge -0.55 2.72 -0.09", "Ge 0.20 -3.55 -0.25", "Ge -1.72 0.97 -1.79", "Ge 2.79 2.51 -2.87", "Ge 1.30 4.05 -1.44", "Ge 1.28 -1.94 -1.84", "Ge 1.30 1.02 -4.42", "Ge -0.18 -0.48 -3.10"]}, "reacted": {"shape": "three-dimensional", "distances_between_neighbours_ang": [2.43, 2.53, 2.53, 2.53, 2.53, 2.56, 2.59], "each_atom's_nearest_in_the_slab_ang": ["Ge 2.46, Ge 2.48, Ge 2.49, Ge 2.49, Ge 2.54, Ge 2.68", "Ge 2.47, Ge 2.48, Ge 2.51, Ge 2.68, Ge 2.70, Ge 2.76", "Ge 2.46, Ge 2.47, Ge 2.51, Ge 2.53, Ge 2.56, Ge 2.74", "Ge 2.44, Ge 2.51, Ge 2.56, Ge 2.62, Ge 2.64", "Ge 2.50, Ge 2.55, Ge 2.58, Ge 2.60, Ge 2.64"], "heights_over_the_clean_slab's_highest_atom_but_H_ang": [-1.97, -0.54, -1.9, -1.96, -1.96], "slab_bonds_parted": {"Ge–Ge": 2}, "largest_move_of_a_slab_atom_but_H_ang": 2.03, "bader_charge_e": 0.02, "atoms'_Hirshfeld_moments_muB": [0.0, 0.0, 0.0, 0.0, 0.0], "moment_of_the_cell_muB": 0.0, "work_function_eV": 4.78, "distance_to_its_periodic_image_ang": 7.3, "atoms_from_its_middle_ang": ["Cu 0.58 2.19 -0.30", "Cu -0.31 0.30 1.13", "Cu -2.20 -0.70 -0.23", "Cu 0.10 -1.75 -0.29", "Cu 1.83 -0.04 -0.30"], "nearest_slab_atoms_ang": ["Ge 2.31 -2.35 -1.14", "Ge 2.37 3.37 -1.51", "Ge -3.49 -2.36 -1.52", "Ge -2.96 0.28 1.90", "Ge 1.86 1.14 1.96", "Ge -0.31 2.87 1.91", "Ge -1.14 -1.86 2.01", "Ge -0.38 0.31 -1.63", "Ge 0.80 4.62 0.19", "Ge -1.93 1.83 -0.03", "Ge -4.68 -0.97 0.19", "Ge 1.56 -1.53 1.80", "Ge -1.84 -3.50 0.07", "Ge 3.55 1.92 0.09", "Ge 0.86 1.99 -2.96", "Ge -2.03 -0.94 -2.97", "Ge 3.68 -0.90 -2.68", "Ge 0.89 -3.71 -2.71"]}}, "lone_adatom": {"binding_against_the_free_atom_eV": {"r²SCAN+rVV10": 3.45, "PBEsol": 3.59, "rev-vdW-DF2": 3.08}, "in_r²SCAN+rVV10": {"each_atom's_nearest_in_the_slab_ang": ["Ge 2.44, Ge 2.44, Ge 2.46, Ge 2.46, Ge 2.47, Ge 2.47"], "heights_over_the_clean_slab's_highest_atom_but_H_ang": [-2.21], "largest_move_of_a_slab_atom_but_H_ang": 0.43, "bader_charge_e": -0.01, "atoms'_Hirshfeld_moments_muB": [0.1], "moment_of_the_cell_muB": 1.0, "highest_filled_and_lowest_empty_level_on_the_mesh_from_the_vacuum_eV": [-4.81, -4.52]}}, "free_atom's_unpaired_electrons": {"r²SCAN+rVV10": 1.0, "PBEsol": 1.0, "rev-vdW-DF2": 1.0, "HSE06+D3(BJ)": 1.0}, "bulk_metal_cohesive_energy_eV": {"r²SCAN+rVV10": 4.14, "PBEsol": 4.08, "rev-vdW-DF2": 3.6}, "clean_slab_in_r²SCAN+rVV10": {"band_edges_from_the_vacuum_on_a_2x2_mesh_through_Gamma_eV": [-4.95, -4.65]}, "other_runs": "Those of the lone adatom, the clean slab and the other references are in this pair's record of two atoms, and each smaller cluster's in its own.", "notes_on_the_results": {"doubts": ["The lone adatom lies 2.2 Å below the slab's highest atom but H, and so in the surface or a hollow of it.", "Under the heaped cluster of 4, a slab atom over 4.5 Å away moved by 0.4 Å, so its energy may include a change of the surface itself.", "An atom of the heaped cluster of 4 lies 1.9 Å below the slab's highest atom but H, and so in the surface or a hollow of it.", "Under the heaped cluster, a slab atom over 4.5 Å away moved by 1.0 Å, so its energy may include a change of the surface itself.", "An atom of the heaped cluster lies 2.1 Å below the slab's highest atom but H, and so in the surface or a hollow of it.", "In r²SCAN+rVV10 the lone adatom has sunk into the surface, while 4 of the 5 atoms of the cluster that the energies use lie over 1.5 Å higher. So its bindings against lone adatoms include the cost of bringing those up, and don't say how atoms bind when they meet on top of the surface.", "The lowest cluster of 4 lies at another depth than this size's, by over 1.5 Å. So a binding that counts from such a one includes a change of place, and can be large and of either sign.", "With 5 Cu a reacted structure lies lower in r²SCAN+rVV10, so the intact ones that the energies use are only metastable."]}, "run_times": ["relaxations with a learned potential, and not DFT, 5 runs (77 atoms): 1 to 20 s each on one shared H100.", "search for a cluster's structures on the learned potential PET-MAD-S v1.6.0 (77 atoms): 343 s on 8 vCPUs (Intel Xeon).", "search for a cluster's structures on the learned potential PET-OMat-S v1.0.0 (77 atoms): 419 s on 8 vCPUs (Intel Xeon).", "r²SCAN+rVV10 points of a first look at a cluster, in the DFT code, 8 runs (77 atoms): 76 to 159 s each on 8 vCPUs (AMD EPYC, Intel Xeon).", "r²SCAN+rVV10 points of a first look at a cluster (first steps chosen on PET-MAD-S v1.6.0, corrected to them), in the DFT code, 15 runs (77 atoms): 107 to 374 s each on 8 vCPUs (AMD EPYC, Intel Xeon).", "r²SCAN+rVV10 points of a first look at a cluster (first steps chosen on PET-OMat-S v1.0.0, corrected to them), in the DFT code, 13 runs (77 atoms): 86 to 251 s each on 8 vCPUs (AMD EPYC, Intel Xeon).", "r²SCAN+rVV10 points that relax a cluster (first steps chosen on PET-OMat-S v1.0.0, corrected to them), in the DFT code, 4 runs (77 atoms): 79 to 241 s each on 8 vCPUs (AMD EPYC, Intel Xeon).", "r²SCAN+rVV10 points that relax a cluster (first steps chosen on PET-MAD-S v1.6.0, corrected to them), in the DFT code, 6 runs (77 atoms): 134 to 379 s each on 8 vCPUs (AMD EPYC, Intel Xeon).", "r²SCAN+rVV10 points that relax a cluster, with the search for lower states (first steps chosen on PET-OMat-S v1.0.0, corrected to them), in the DFT code, 3 runs (77 atoms): 301 to 548 s each on 16 vCPUs (AMD EPYC, Intel Xeon).", "search for a cluster's structures at the lone adatom's depth, on the learned potential PET-MAD-S v1.6.0, 3 runs (77 atoms): 115 to 153 s each on 16 vCPUs (AMD EPYC, Intel Xeon).", "search for a cluster's structures at the lone adatom's depth, on the learned potential PET-OMat-S v1.0.0, 3 runs (77 atoms): 101 to 185 s each on 16 vCPUs (AMD EPYC, Intel Xeon).", "r²SCAN+rVV10 points of a first look at a cluster (first steps chosen on PET-MAD-S v1.6.0, corrected to them), in the DFT code, 8 runs (77 atoms): 19 to 33 s each on one H100.", "r²SCAN+rVV10 points of a first look at a cluster (first steps chosen on PET-OMat-S v1.0.0, corrected to them), in the DFT code, 7 runs (77 atoms): 17 to 22 s each on one H100.", "r²SCAN+rVV10 points that relax a cluster (first steps chosen on PET-OMat-S v1.0.0, corrected to them), in the DFT code, 2 runs (77 atoms): 22 to 28 s each on one H100.", "r²SCAN+rVV10 points that relax a cluster, with the search for lower states (first steps chosen on PET-OMat-S v1.0.0, corrected to them), in the DFT code (77 atoms): 58 s on one H100.", "PBEsol points that relax a cluster, with the search for lower states (first steps chosen on PET-OMat-S v1.0.0, corrected to them), in the DFT code, 2 runs (77 atoms): 475 to 757 s each on 16 vCPUs (AMD EPYC, Intel Xeon).", "rev-vdW-DF2 points that relax a cluster, with the search for lower states (first steps chosen on PET-OMat-S v1.0.0, corrected to them), in the DFT code, 2 runs (77 atoms): 428 to 478 s each on 16 vCPUs (AMD EPYC, Intel Xeon).", "r²SCAN+rVV10 single points of a cluster lifted off its slab, with the search for lower states, in the DFT code, 2 runs (5 atoms): 65 to 70 s each on 8 vCPUs (AMD EPYC).", "r²SCAN+rVV10 points that relax a cluster, with the search for lower states, in the DFT code, 2 runs (77 atoms): 37 to 38 s each on one H100."]}